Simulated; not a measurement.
{"series": "Adsorption of compounds of Al on Cu(100), with half a layer of Cl in fourfold hollows (c(2×2))", "what_changes": "the ligands", "about": "These values are gathered from the members' own records, and the series may have further members that aren't given here. A pair of members is compared in the methods that have both. The methods disagree on it if two put it in opposite orders, each by more than any stated margin, and it's otherwise too close to tell if one is within that margin. Signs are counted likewise. A percentage is null where the mean size is within the margin. Agreement between methods doesn't show that they're right.", "quantities": [{"quantity": "adsorption energy, in eV", "methods_and_checks": ["Plane-wave PAW DFT, with one adsorbate in a periodic slab's cell. A learned potential proposed the poses, r²SCAN+rVV10 relaxed the best, and the other functionals took its lowest structure, which they relaxed again on metals and left as it was elsewhere, so another form may be lower in them. Each value is for the lowest structure found in which the adsorbate stays whole, counted from the clean slab and the free adsorbate, and is negative for binding. A member that reacted in every start, or in effect in its lowest structure, is missing. Reactions weren't searched for and no barrier was calculated, so a member with no remark on a lower product may be only metastable too. Members can also differ in their cell, as each one's coverage shows, and unlike surfaces in their slab's thickness and in how fully they're ended."], "members": [{"member": "AlCl3", "note": "1.0 per nm²; Al bonded to the surface's Cl at 2.44 Å; counted from the monomer, though its vapour can be largely dimers; its class is unchecked against measurements; its own record has a doubt", "r²SCAN+rVV10": -0.7, "rev-vdW-DF2": -0.61, "vdW-DF2": -0.57}, {"member": "AlMe2Cl", "note": "1.0 per nm²; Al partly bonded to the surface's Cl at 2.64 Å; counted from the monomer, though its vapour can be largely dimers; its class is unchecked against measurements; its own record has a doubt", "r²SCAN+rVV10": -0.57, "rev-vdW-DF2": -0.51, "vdW-DF2": -0.5}, {"member": "AlMe3", "note": "1.0 per nm²; Al partly bonded to the surface's Cl at 2.75 Å; counted from the monomer, though its vapour can be largely dimers; its class is unchecked against measurements; its own record has a doubt", "r²SCAN+rVV10": -0.51, "rev-vdW-DF2": -0.46, "vdW-DF2": -0.46}], "agreement": {"margin": 0.05, "all methods": {"on_each_member's_sign": {"agree": 3, "disagree": 0}, "on_each_pair's_order": {"agree": 2, "disagree": 0, "too_close_to_tell": 1}}, "rev-vdW-DF2 against r²SCAN+rVV10": {"on_each_member's_sign": {"agree": 3, "disagree": 0}, "on_each_pair's_order": {"agree": 2, "disagree": 0, "too_close_to_tell": 1}, "mean_difference": 0.0667, "mean_absolute_difference_as_percent_of_the_mean_size": 11.2, "mean_absolute_difference_in_changes_between_members_as_percent_of_their_mean_size": 21.1}, "vdW-DF2 against r²SCAN+rVV10": {"on_each_member's_sign": {"agree": 3, "disagree": 0}, "on_each_pair's_order": {"agree": 2, "disagree": 0, "too_close_to_tell": 1}, "mean_difference": 0.0833, "mean_absolute_difference_as_percent_of_the_mean_size": 14.0, "mean_absolute_difference_in_changes_between_members_as_percent_of_their_mean_size": 42.1}}}]}